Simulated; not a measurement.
{"formula": "MgAg2In2", "space_group": "P-3m1", "property": "plasma frequency and Fermi velocity", "method": {"name": "r²SCAN", "program": "The DFT code and BoltzTraP2 26.3.1", "known_error": "In our tests on 28 metals, its plasma frequencies missed the measured ones by 13% in the median and were mostly too high, most of all in the magnets Fe and FeSn, at 1.7 and 2.6 times the measured."}, "notes": ["BoltzTraP2 interpolated the bands from 606 irreducible k-points. The sums over the Fermi surface are at 300 K, without spin–orbit coupling. The plasma frequency is Drude's, unscreened. All electrons are taken to have one mean free path λ, which isn't calculated. Correlations that make electrons heavier are left out."], "values": {"plasma_frequency_eV": 5.68, "rms_fermi_velocity_1e5_m_per_s": 11.5, "resistivity_times_mean_free_path_1e-16_ohm_m2": 18.2, "lowest_plasma_frequency_eV": 5.41, "highest_plasma_frequency_eV": 6.18, "resistivity_times_mean_free_path_along_best_axis_1e-16_ohm_m2": 15.6, "resistivity_times_mean_free_path_along_worst_axis_1e-16_ohm_m2": 19.9}, "structure": {"cell": {"a": 4.705, "c": 5.553}, "sites": [["Mg", "1a", 0, 0, 0], ["Ag", "2d", "1/3", "2/3", 0.1397], ["In", "2d", "1/3", "2/3", 0.6392]], "relaxed_in": "r²SCAN", "starting_structure": "a guess, made by putting other elements into another crystal's structure, and relaxing or resizing it with learned potentials"}, "ground_state": {"method": "r²SCAN", "program": "dft", "energy_above_hull_meV_per_atom": 1, "magnetic_order": "none"}, "notes_on_the_results": {"notes": ["The plasma frequency is 5.41 eV in the ab plane and 6.18 along c, with a root mean square of 5.68. On their own k-mesh, these sums have 0.20 states per eV and atom at the Fermi level.", "The resistivity times λ is 19.9 × 10⁻¹⁶ Ω m² in the ab plane and 15.6 along c, with a harmonic mean of 18.2."]}, "run_times": {"this_property": ["r²SCAN single point with band energies, 4 runs (5 atoms, 525 k-points): from 10 s (bands at 320 k-points) to 18 s (bands at 231 k-points) on 4 vCPUs, summing to 56 s.", "r²SCAN single point with band energies (5 atoms, 525 k-points, bands at 606 k-points): 7 s on 16 vCPUs (AMD EPYC).", "BoltzTraP2, band interpolation and Boltzmann transport, 3 runs (5 atoms, 5 bands): from 7 s (231 irreducible k-points) to 8 s (606 irreducible k-points) on 4 vCPUs (AMD EPYC), summing to 23 s.", "Together these used 7.1 vCPU-minutes."]}}